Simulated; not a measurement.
{"property": "segregation of a dopant, solute or vacancy to a planar fault", "host": "NiAl", "host_structure": "B2", "fault": "antiphase boundary on (1 1 0), with a shift of 1/2[1 -1 1]", "guest": "Cu on a site of Ni", "series": ["Guests on sites of Ni at the antiphase boundary on (1 1 0), with a shift of 1/2[1 -1 1] in B2 NiAl"], "definition": "A segregation energy is that of the cell with the guest at a site, less that with it at the reference, 11.2 Å from the fault's middle. A negative one means that the fault binds the guest. As the clean fault relaxed, its two sides moved 0.8 Å sideways from the ideal structure's.", "method": "r²SCAN, with plane waves and PAW, in a fixed periodic cell of 144 sites, in which the faults lie 24 Å apart and the guest 8.1 Å from its images. The learned potential PET-MAD, which knows no charge, relaxed 15 starts, with the guest or its neighbours pushed off each site. r²SCAN relaxed every atom, from each ideal site, keeping each start's symmetry. The plane waves faded out smoothly about a cutoff of 480 eV, with Gaussian smearing of 0.2 eV, and energies are taken to zero width. It was relaxed on 3×3×1 k-points, and its energy is on 9×8×2. The DFT code's search for lower electronic states ran on each final structure, on the coarser mesh, and included magnetic ones. PBEsol and RPBE repeated the main sites as single points on r²SCAN's structures, at 360 and 360 eV. The structures were scaled by 0.999 for PBEsol and 1.018 for RPBE, which brings the pure host to that functional's own volume. There is no spin–orbit coupling, and no vibration or temperature. Neighbours are listed out to 3.03 Å, or to 1.22 times the nearest one's distance if that is more.", "known_errors": "These segregation energies haven't been checked against measurements. Wider or longer cells, or denser k-meshes, moved the energies of ten substitutional solutes in nonmagnetic elemental metals by 0.005 eV (5%) on average, and at most by 0.02. Larger cells weren't tried in compounds. A search with three times the starts and no symmetry changed one of 13 cases drawn at random, none of them an interstitial, by over 0.01 eV. That was Ni in TiN, by 0.06, which can leave its site in several directions. A metal's expansion is an estimate, corrected by the finer mesh's stress and a guessed stiffness, and can differ by 0.05 Å from its relaxed structure's.", "segregation_energy_on_the_site_nearest_the_fault's_middle_eV": {"r2SCAN": -0.132, "PBEsol": -0.131, "RPBE": -0.121}, "agreement": "The methods agree on the sign. They span 0.011, or 9% of their mean size.", "sites": [{"height_ang": -1.04, "segregation_energy_eV": {"r2SCAN": -0.132, "PBEsol": -0.131, "RPBE": -0.121}, "r2SCAN": {"without_the_guest": {"neighbours_ang": "2 Al at 2.468, 2 Al at 2.477, 2 Al at 2.484, 1 Al at 2.497, 2 Ni at 2.673, 4 Ni at 2.864", "bader_charge_e": -1.8}, "neighbours_ang": "2 Al at 2.498, 1 Al at 2.515, 4 Al at 2.541, 2 Ni at 2.601, 2 Ni at 2.864, 1 Ni at 2.873, 1 Ni at 2.929", "move_off_the_site_ang": 0.07, "bader_charge_e": -1.27, "segregation_on_the_coarser_mesh_eV": -0.137}}, {"height_ang": -3.07, "segregation_energy_eV": {"r2SCAN": 0.058, "PBEsol": 0.054, "RPBE": 0.051}, "r2SCAN": {"without_the_guest": {"neighbours_ang": "2 Al at 2.449, 6 Al at 2.480, 1 Ni at 2.835, 4 Ni at 2.864, 1 Ni at 2.874", "bader_charge_e": -2.0}, "neighbours_ang": "2 Al at 2.479, 4 Al at 2.506, 2 Al at 2.510, 1 Ni at 2.847, 1 Ni at 2.856, 3 Ni at 2.872, 1 Ni at 2.877", "move_off_the_site_ang": 0.01, "bader_charge_e": -1.53, "segregation_on_the_coarser_mesh_eV": 0.048}}, {"height_ang": -5.08, "segregation_energy_eV": {"r2SCAN": -0.019}, "r2SCAN": {"without_the_guest": {"neighbours_ang": "2 Al at 2.476, 6 Al at 2.484, 1 Ni at 2.835, 2 Ni at 2.864, 3 Ni at 2.874", "bader_charge_e": -1.92}, "neighbours_ang": "2 Al at 2.503, 6 Al at 2.514, 1 Ni at 2.843, 1 Ni at 2.861, 2 Ni at 2.873, 1 Ni at 2.877, 1 Ni at 2.883", "move_off_the_site_ang": 0.01, "bader_charge_e": -1.45, "segregation_on_the_coarser_mesh_eV": -0.024}}, {"height_ang": -9.14, "segregation_energy_eV": {"r2SCAN": 0.009}, "r2SCAN": {"without_the_guest": {"neighbours_ang": "8 Al at 2.481, 1 Ni at 2.856, 5 Ni at 2.864", "bader_charge_e": -1.93}, "neighbours_ang": "5 Al at 2.510, 3 Al at 2.514, 1 Ni at 2.855, 2 Ni at 2.865, 3 Ni at 2.870", "move_off_the_site_ang": 0.0, "bader_charge_e": -1.46, "segregation_on_the_coarser_mesh_eV": 0.012}}, {"height_ang": -11.16, "role": "the reference", "stands_at_eV": 0.0, "r2SCAN": {"without_the_guest": {"neighbours_ang": "8 Al at 2.480, 6 Ni at 2.864", "bader_charge_e": -1.94}, "neighbours_ang": "7 Al at 2.509, 1 Al at 2.513, 3 Ni at 2.865, 3 Ni at 2.872", "move_off_the_site_ang": 0.0, "bader_charge_e": -1.47}}], "relaxation_volume_at_the_reference_from_the_cell's_pressure_r2SCAN_ang3": 2.0, "clean_fault_r2SCAN": {"energy_mJ_per_m2": 550, "expansion_along_the_normal_ang": 0.09, "volume_for_each_site_ang3": 11.79}, "perfect_crystal_r2SCAN": {"space_group": "Pm-3m (221)", "unstrained_cell_to_which_the_indices_refer": {"a_ang": 2.864, "b_ang": 2.864, "c_ang": 2.864, "alpha": 90.0, "beta": 90.0, "gamma": 90.0}, "bulk_modulus_at_fixed_shape_and_sites_GPa": 176}, "structures_r2SCAN": {"about": "The atoms are those nearest the guest, in Å from it, with z along the fault's normal.", "cell_ang": [[0.0, 8.1, 0.0], [-8.592, 0.0, 0.0], [-1.432, -2.842, 24.389]], "at_a_height_of_-1.04_ang": ["Cu 0.000 0.000 0.000", "Al 1.457 -2.027 -0.103", "Al -1.458 -2.027 -0.103", "Al 0.001 1.315 2.143", "Al 1.447 2.086 -0.099", "Al 1.444 0.036 -2.090", "Al -1.445 0.035 -2.090", "Al -1.448 2.085 -0.099", "Ni -1.426 -0.728 2.051", "Ni 1.427 -0.728 2.050", "Ni -2.862 0.031 -0.068", "Ni 2.863 0.031 -0.069", "Ni -0.001 -1.984 -2.078", "Ni -0.001 2.061 -2.082", "Al 0.001 -2.764 2.098", "Al -2.861 1.284 2.097", "Al 2.863 1.284 2.097", "Ni 0.000 -4.022 -0.064", "Ni 2.870 -1.988 -2.091", "Ni -2.870 -1.988 -2.090", "Ni -0.001 0.064 -4.093", "Ni 2.866 2.057 -2.083", "Ni -2.867 2.057 -2.083", "Al 0.001 -0.741 4.067", "Ni 1.435 3.321 2.061", "Ni -1.434 3.321 2.061", "Al -2.866 -2.765 2.100", "Al 2.868 -2.765 2.100", "Ni -1.440 1.282 4.096", "Ni 1.442 1.282 4.096"], "at_the_reference": ["Cu 0.000 0.000 0.000", "Al 1.449 2.047 -0.001", "Al -1.449 2.047 -0.001", "Al 1.449 -2.048 -0.002", "Al 1.450 -0.001 2.048", "Al -1.449 -2.048 -0.002", "Al -1.450 -0.002 2.048", "Al -1.449 -0.001 -2.052", "Al 1.450 -0.001 -2.052", "Ni 0.000 2.023 2.026", "Ni 0.000 -2.029 2.025", "Ni 0.000 2.025 -2.030", "Ni 0.000 -2.029 -2.032", "Ni 2.872 -0.001 0.000", "Ni -2.872 -0.001 0.001", "Ni 0.000 0.003 4.046", "Ni 0.000 4.050 0.001", "Ni 2.868 2.022 2.028", "Ni -2.868 2.021 2.028", "Ni 2.868 -2.028 2.027", "Ni 2.869 2.024 -2.032", "Ni -2.868 2.024 -2.032", "Ni -2.867 -2.026 -2.032", "Ni -2.868 -2.028 2.027", "Ni 2.868 -2.026 -2.032", "Ni 0.000 0.002 -4.057"]}, "run_times": ["r²SCAN relaxation of the perfect crystal, in the DFT code (2 atoms): 16 s on 8 vCPUs (AMD EPYC).", "a search of a boundary's structures on the learned potential PET-MAD (24 atoms): 40 s on 16 vCPUs (AMD EPYC).", "r²SCAN relaxation of a fault, with single points of it and of the perfect crystal, in the DFT code (24 atoms): 543 s on 16 vCPUs (AMD EPYC).", "a search of a guest's sites and forms on the learned potential PET-MAD (144 atoms): 48 s on 16 vCPUs (AMD EPYC).", "r²SCAN runs of the wide cell without a guest, in the DFT code, 2 runs (144 atoms): 279 to 497 s each on 16 vCPUs (AMD EPYC).", "r²SCAN relaxation and single point of a guest at one site, in the DFT code, 5 runs (144 atoms): 773 to 1,137 s each on 32 vCPUs (AMD EPYC).", "PBEsol search for the perfect crystal's volume, in the DFT code (2 atoms): 5 s on 8 vCPUs (AMD EPYC).", "PBEsol single points on r²SCAN's structures, in the DFT code, 3 runs (144 atoms): 685 to 1,173 s each on 16 vCPUs (AMD EPYC, Intel Xeon).", "RPBE search for the perfect crystal's volume, in the DFT code (2 atoms): 7 s on 8 vCPUs (AMD EPYC).", "RPBE single points on r²SCAN's structures, in the DFT code, 3 runs (144 atoms): 714 to 799 s each on 16 vCPUs (AMD EPYC)."]}